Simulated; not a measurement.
{"reaction": "Ru(C6H6) + Si(OH)3(Si(OH)3) → Ru(Si(OH)3)2(C6H6)", "site": "Si(OH)3(Si(OH)3) stands for an oxygen vacancy, which is an Si–Si bond. The surface is silica.", "fragment": "Ru(C6H6) is a fragment of the precursor Ru(C6H6)(chd), and the cost of making it is left out.", "what": "Oxidative addition. It breaks Si–Si, and makes Ru–Si and Ru–Si.", "abbreviations": {"chd": "1,3-cyclohexadiene, C6H8", "C6H6": "benzene, C6H6"}, "about": "In area-selective deposition, unwanted growth often starts at a few sites or flaws of the surface that should stay bare. This is one first reaction at such a site, of a precursor, a fragment of one, an inhibitor, a co-reactant or a by-product. The second reactant is a small molecule that stands for one site of a surface, and its other groups only cap the bonds that would go on into the solid. It's free in the gas, so it lacks the solid's stiffness, crowding and neighbouring sites, and a cap that bends round and binds can set a value or a trend. Each molecule is taken as a monomer, though some dimerise, as many of Al's do. The entropies and rates are those of two free molecules, so they don't give a chance of sticking to a surface. The reaction was listed by rule, so the same pair may react faster in another way, and its molecules may never have been made. A complex may be held by a cap, and needn't be the lowest. Formulas show which atoms were joined at the start, and no multiple bonds.", "method": {"program": "PySCF 2.15.1, in Gaussian basis sets with density fitting. Elements beyond Kr have scalar-relativistic core potentials, and lighter ones no relativity.", "search": "The learned potential OrbMol-v2 searched each molecule's shapes, conformers and spins. It sought the path from random guesses with the bonds half made, and by drawing the free molecules together, and followed each saddle down on both sides. Isomers of one complex are taken to interconvert freely.", "structures": "The lowest few forms of each molecule and the lowest path's saddles were relaxed in ωB97X-D3(BJ), in def2-TZVP with def2-SVP on C and H. So were that path's intermediates, and the reactants' complex and the deepest one where the potential binds them by over 34 kJ/mol, in one whole spin. That functional also gave the harmonic vibrations (by finite differences), the dipoles, the Mayer bond orders and the Hirshfeld charges, whose free atoms are spherical, spin-restricted Hartree–Fock ones. A structure that is marked as repeated is ωB97X-V's instead, as are its vibrations.", "energies": "Single points on those structures in def2-TZVPD, with no counterpoise correction. ωB97M-V is the main method, and each molecule has the spin that is lowest in it. Open shells are unrestricted, and so is a singlet saddle, pair's complex or molecule with a partly filled d shell, where ωB97X-D3(BJ) finds that lower. Those states were tested for stability only in that functional, from which the others start. The d⁰ molecules of Cr, Ru and Os were tested too, unless a doubt says otherwise, but are taken as open shells only where all four functionals prefer that by 8 kJ/mol or more, since exact exchange favours it. Other singlet molecules are restricted and untested. r²SCAN has no exact exchange, and usually puts barriers too low. Spin–orbit coupling is left out, but for the levels of free O, OH and halogen atoms, which are from separate first-order PBE0 runs in our DFT code.", "thermal_terms": "Ideal gases at 1 bar, of rigid rotors with unscaled harmonic vibrations, each in one conformer. The entropy of modes under about 100 cm⁻¹ is damped by Grimme's formula. All the methods share these terms.", "rates": "Transition-state theory from the free reactants over each saddle, with Eckart's tunnelling. That is in series with their meeting, as hard spheres 5 Å across, and with the products' parting, by detailed balance with such a meeting (or for a single product, with its falling apart at kT/h). They're forward rates, in the limit of high pressure, with any complex in a steady state. An error of 10 kJ/mol changes one eightfold at 300 °C. The shared entropies' error can be tenfold too, and isn't in the spread."}, "known_errors": ["Against measurements on small molecules, ωB97M-V missed three of our five marks. Its reaction enthalpies are off by 7 kJ/mol on average (8%) in 27 cases with no transition metal, which passed, and by 20 (24%) in 14 with one, which missed. Its 16 rates of abstraction are off threefold on average, which passed. Its 12 other rates are off twentyfold, and their changes between like cases by 106%, which missed. The worst are its only two of transition metals: Ti(NMe2)4 with NH3 is ten million times too slow, for no known reason, and Fe(CO)4 with H2, which changes spin, 20,000 times too fast. Its 20 activation energies are off by 7 kJ/mol (42%), which missed. In that order CCSD(T), which lacks that Ti case, is off by 6%, 16%, elevenfold, eightfold and 21%. Four more cases have no calculated rate. Nearly all the rates are of silanes and germanes, and none is of Mo, W, Ru, Rh or Ir, nor of an exchange between centres, a silylation, an addition to an oxo or a transfer of O.", "In 47 random cases with a rate, most of them small, a separate search from other random starts gave one over ten times higher in 1 (2%), by 300,000 times, and over ten times lower in 2.", "DFT refines only the potential's lowest saddle for a stage, unless that fails. ", "No site's model was checked against a measurement on a surface. So a small difference between two sites may be chance."], "molecules": {"Ru(C6H6)": {"repeated": "So it was repeated in ωB97X-V, which gave any structure and vibrations here. ", "spin": "triplet", "other_spins_over_it_kJ_mol": {"singlet, as one determinant that mixes spins (⟨S²⟩ is 1.01 in ωB97M-V), so the pure spin's gap can be twice this": {"ωB97M-V": 33.9, "PW6B95-D3(BJ)": 31.0, "PBE0-D3(BJ)": 33.7, "r²SCAN-D4": 37.4}}, "charges_e": ["Ru +0.20"], "dipole_D": 0.64, "symmetry_number": 6}, "Si(OH)3(Si(OH)3)": {"spin": "singlet", "reacting_bonds": ["Si–Si 2.32 Å, order 0.88"], "charges_e": ["Si +0.42"], "dipole_D": 0.12, "symmetry_number": 2}, "Ru(Si(OH)3)2(C6H6)": {"spin": "singlet", "reacting_bonds": ["Ru–Si 2.23 Å, order 0.94", "Ru–Si 2.31 Å, order 0.90"], "charges_e": ["Ru +0.17"], "dipole_D": 1.91, "symmetry_number": 1}}, "the_parted_bond_in_the_product": "Si–Si 2.97 Å, order 0.16", "reaction_enthalpy_at_298_K_kJ_mol": {"ωB97M-V": -284.3, "PW6B95-D3(BJ)": -279.4, "PBE0-D3(BJ)": -276.4, "r²SCAN-D4": -303.1, "range": "26.7 kJ/mol, 9% of their mean size", "signs": "agree"}, "of_which_zero_point_kJ_mol": 15.5, "reaction_entropy_at_298_K_J_mol_K": -214.1, "ωB97M-V_reaction_free_energy_at_1_bar_kJ_mol": {"100 °C": -204.0, "200 °C": -181.9, "300 °C": -159.9, "400 °C": -138.0}, "paths": [{"whole_spin": "singlet", "tries": 250, "path": "The lowest found, which DFT didn't confirm whole, so it has no rate. A lower one may exist.", "stages": [{"no_saddle_in_DFT": "On the potential the free reactants can fall together into the product with no barrier. ωB97X-D3(BJ) single points at 27 places on that approach, from +38 to -316 kJ/mol over those molecules in their lowest spins, rise by 74 kJ/mol, so there may be a barrier of up to about that, but a search from their top found no saddle of this reaction."}]}, {"whole_spin": "triplet", "tries": 220, "path": "The lowest found. A lower one may exist.", "stages": [{"no_barrier": "On the potential the free reactants can fall together into the product with no barrier. ωB97X-D3(BJ) single points at 20 places on that approach, from -41 to -224 kJ/mol over those molecules in their lowest spins, show none over 4 kJ/mol, though one between two of them wouldn't show, and that functional and basis tend to bind more than ωB97M-V does."}], "lowest_complexes_found": [{"what": "the reactants' complex", "enthalpy_over_the_free_reactants_at_298_K_kJ_mol": {"ωB97M-V": -77.4, "PW6B95-D3(BJ)": -78.6, "PBE0-D3(BJ)": -79.0, "r²SCAN-D4": -97.6, "range": "20.2 kJ/mol, 24% of their mean size", "signs": "agree"}, "entropy_at_298_K_J_mol_K": -165.6, "parting": ["Si–Si 2.33 Å, order 0.86"], "forming": ["Ru–Si 2.86 Å, order 0.15", "Ru–Si 3.31 Å, order 0.06"], "other_bonds_between_the_two": ["Ru–O 2.27 Å, order 0.24"], "charge_on_the_first_reactants_atoms_e": 0.07, "spin_on_them": 1.7}]}], "rates": {"whole_spin": "triplet", "no_saddle": "The methods enter only by the reaction's free energy, so their agreement says nothing of the rate's error.", "°C": [100, 200, 300, 400], "log10_rate_constant_cm3_per_molecule_and_s": {"hard spheres": [-9.6, -9.6, -9.5, -9.5]}, "ωB97M-V_log10_chance_per_collision": [0.0, 0.0, 0.0, 0.0], "ωB97M-V_limited_at_300_°C_by": "the reactants' meeting, so this is only a ceiling, and the need to line up can make the real rate far lower"}, "doubts": ["Some of these results are doubtful; see the notes after them."], "notes_on_the_results": {"doubts": ["In the product the new group has bent back and binds the metal again (Ru–O 2.26 Å, order 0.40), which lowers its enthalpy and entropy. A surface may not allow that, unless it's by a neighbouring group of the site itself.", "The rate is the triplet path's, which the products in their lowest spins can reach only by a change of spin. That crossing wasn't calculated, and can make it far slower, unless they can first form in that spin at little cost."]}, "run_times": ["search over shapes, conformers and spins, with the learned potential OrbMol-v2, 2 runs (13 to 14 atoms): 56 to 73 s each on 4 vCPUs (AMD EPYC).", "ωB97X-D3(BJ) relaxations and vibrations, and single points in four functionals, in PySCF, 2 runs (13 to 14 atoms): 511 to 1,203 s each on 8 vCPUs (AMD EPYC).", "search over shapes, conformers and spins, with the learned potential OrbMol-v2 (27 atoms): 290 s on 16 vCPUs (AMD EPYC).", "ωB97X-D3(BJ) relaxations and vibrations, and single points in four functionals, in PySCF (27 atoms): 5,064 s on 32 vCPUs (AMD EPYC).", "search for a reaction's path, with the learned potential OrbMol-v2, 2 runs (27 atoms): 2,093 to 2,205 s each on 16 vCPUs (AMD EPYC).", "ωB97X-D3(BJ) single points along a path, and a saddle search from its top, in PySCF (27 atoms): 11,587 s on 32 vCPUs (AMD EPYC).", "ωB97X-D3(BJ) single points along a path, in PySCF (27 atoms): 5,390 s on 32 vCPUs (AMD EPYC).", "ωB97X-D3(BJ) relaxation of a complex, its vibrations, and single points in four functionals, in PySCF (27 atoms): 6,067 s on 32 vCPUs (AMD EPYC).", "ωB97X-V relaxations and vibrations, and single points in four functionals, in PySCF (13 atoms): 893 s on 16 vCPUs (AMD EPYC)."]}